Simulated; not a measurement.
{"reaction": "Al(CH3CH(CH3)O)(CH3)2 + Si(OH)(OSiH3)3 → Al(OSi(OSiH3)3)(CH3)2 + CH3CH(CH3)OH", "site": "Si(OH)(OSiH3)3 stands for a lone silanol. The surface is silica.", "what": "Exchange. It breaks Al–O and H–O, and makes Al–O and H–O.", "abbreviations": {"CH3CH(CH3)O": "isopropoxide"}, "about": "In area-selective deposition, unwanted growth often starts at a few sites or flaws of the surface that should stay bare. This is one first reaction at such a site, of a precursor, a fragment of one, an inhibitor, a co-reactant or a by-product. The second reactant is a small molecule that stands for one site of a surface, and its other groups only cap the bonds that would go on into the solid. It's free in the gas, so it lacks the solid's stiffness, crowding and neighbouring sites, and a cap that bends round and binds can set a value or a trend. Each molecule is taken as a monomer, though some dimerise, as many of Al's do. The entropies and rates are those of two free molecules, so they don't give a chance of sticking to a surface. The reaction was listed by rule, so the same pair may react faster in another way, and its molecules may never have been made. A complex may be held by a cap, and needn't be the lowest. Formulas show which atoms were joined at the start, and no multiple bonds.", "method": {"program": "PySCF 2.15.1, in Gaussian basis sets with density fitting. Elements beyond Kr have scalar-relativistic core potentials, and lighter ones no relativity.", "search": "The learned potential OrbMol-v2 searched each molecule's shapes, conformers and spins. It sought the path from random guesses with the bonds half made, and by drawing the free molecules together, and followed each saddle down on both sides. Isomers of one complex are taken to interconvert freely.", "structures": "The lowest few forms of each molecule and the lowest path's saddles were relaxed in ωB97X-D3(BJ), in def2-TZVP with def2-SVP on C and H. So were that path's intermediates, and the reactants' complex and the deepest one where the potential binds them by over 34 kJ/mol, in one whole spin. That functional also gave the harmonic vibrations (by finite differences), the dipoles, the Mayer bond orders and the Hirshfeld charges, whose free atoms are spherical, spin-restricted Hartree–Fock ones.", "energies": "Single points on those structures in def2-TZVPD, with no counterpoise correction. ωB97M-V is the main method, and each molecule has the spin that is lowest in it. Open shells are unrestricted, and so is a singlet saddle, pair's complex or molecule with a partly filled d shell, where ωB97X-D3(BJ) finds that lower. Those states were tested for stability only in that functional, from which the others start. The d⁰ molecules of Cr, Ru and Os were tested too, unless a doubt says otherwise, but are taken as open shells only where all four functionals prefer that by 8 kJ/mol or more, since exact exchange favours it. Other singlet molecules are restricted and untested. r²SCAN has no exact exchange, and usually puts barriers too low. Spin–orbit coupling is left out, but for the levels of free O, OH and halogen atoms, which are from separate first-order PBE0 runs in our DFT code.", "thermal_terms": "Ideal gases at 1 bar, of rigid rotors with unscaled harmonic vibrations, each in one conformer. The entropy of modes under about 100 cm⁻¹ is damped by Grimme's formula. All the methods share these terms.", "rates": "Transition-state theory from the free reactants over each saddle, with Eckart's tunnelling. That is in series with their meeting, as hard spheres 5 Å across, and with the products' parting, by detailed balance with such a meeting (or for a single product, with its falling apart at kT/h). They're forward rates, in the limit of high pressure, with any complex in a steady state. An error of 10 kJ/mol changes one eightfold at 300 °C. The shared entropies' error can be tenfold too, and isn't in the spread."}, "known_errors": ["Against measurements on small molecules, ωB97M-V missed three of our five marks. Its reaction enthalpies are off by 7 kJ/mol on average (8%) in 27 cases with no transition metal, which passed, and by 20 (24%) in 14 with one, which missed. Its 16 rates of abstraction are off threefold on average, which passed. Its 12 other rates are off twentyfold, and their changes between like cases by 106%, which missed. The worst are its only two of transition metals: Ti(NMe2)4 with NH3 is ten million times too slow, for no known reason, and Fe(CO)4 with H2, which changes spin, 20,000 times too fast. Its 20 activation energies are off by 7 kJ/mol (42%), which missed. In that order CCSD(T), which lacks that Ti case, is off by 6%, 16%, elevenfold, eightfold and 21%. Four more cases have no calculated rate. Nearly all the rates are of silanes and germanes, and none is of Mo, W, Ru, Rh or Ir, nor of an exchange between centres, a silylation, an addition to an oxo or a transfer of O.", "In 47 random cases with a rate, most of them small, a separate search from other random starts gave one over ten times higher in 1 (2%), by 300,000 times, and over ten times lower in 2.", "DFT refines only the potential's lowest saddle for a stage, unless that fails. ", "No site's model was checked against a measurement on a surface. So a small difference between two sites may be chance."], "molecules": {"Al(CH3CH(CH3)O)(CH3)2": {"spin": "singlet", "reacting_bonds": ["Al–O 1.70 Å, order 1.14"], "charges_e": ["Al +0.61"], "dipole_D": 0.99, "symmetry_number": 1}, "Si(OH)(OSiH3)3": {"spin": "singlet", "reacting_bonds": ["H–O 0.96 Å, order 0.93"], "dipole_D": 0.85, "symmetry_number": 1}, "Al(OSi(OSiH3)3)(CH3)2": {"spin": "singlet", "reacting_bonds": ["Al–O 1.73 Å, order 1.01"], "charges_e": ["Al +0.56"], "dipole_D": 1.75, "symmetry_number": 1}, "CH3CH(CH3)OH": {"spin": "singlet", "reacting_bonds": ["H–O 0.96 Å, order 0.98"], "dipole_D": 1.7, "symmetry_number": 1}}, "reaction_enthalpy_at_298_K_kJ_mol": {"ωB97M-V": -33.2, "PW6B95-D3(BJ)": -40.7, "PBE0-D3(BJ)": -36.7, "r²SCAN-D4": -35.5, "range": "7.5 kJ/mol, 21% of their mean size", "signs": "agree"}, "of_which_zero_point_kJ_mol": 5.8, "reaction_entropy_at_298_K_J_mol_K": -47.4, "ωB97M-V_reaction_free_energy_at_1_bar_kJ_mol": {"100 °C": -16.5, "200 °C": -13.3, "300 °C": -10.3, "400 °C": -7.5}, "paths": [{"whole_spin": "singlet", "tries": 88, "path": "The lowest found. A lower one may exist.", "stages": [{"no_barrier": "On the potential the free reactants can fall together into the products' complex with no barrier. ωB97X-D3(BJ) single points at 20 places on that approach, from +5 to -156 kJ/mol over those molecules in their lowest spins, show none over 4 kJ/mol, though one between two of them wouldn't show, and that functional and basis tend to bind more than ωB97M-V does."}], "lowest_complexes_found": [{"what": "the products' complex", "enthalpy_over_the_free_reactants_at_298_K_kJ_mol": {"ωB97M-V": -150.8, "PW6B95-D3(BJ)": -152.0, "PBE0-D3(BJ)": -150.8, "r²SCAN-D4": -151.8, "range": "1.2 kJ/mol, 1% of their mean size", "signs": "agree"}, "entropy_at_298_K_J_mol_K": -244.8, "parting": ["Al–O 1.96 Å, order 0.51", "H–O 2.69 Å, order 0.00"], "forming": ["Al–O 1.77 Å, order 0.89", "H–O 0.98 Å, order 0.88"], "charge_on_the_first_reactants_atoms_e": 0.15}, {"what": "the reactants' complex", "enthalpy_over_the_free_reactants_at_298_K_kJ_mol": {"ωB97M-V": -99.3, "PW6B95-D3(BJ)": -100.0, "PBE0-D3(BJ)": -96.4, "r²SCAN-D4": -96.7, "range": "3.6 kJ/mol, 4% of their mean size", "signs": "agree"}, "entropy_at_298_K_J_mol_K": -253.1, "parting": ["Al–O 1.77 Å, order 0.81", "H–O 0.98 Å, order 0.86"], "forming": ["Al–O 3.47 Å, order 0.03", "H–O 1.86 Å, order 0.06"], "other_bonds_between_the_two": ["Al–O 1.96 Å, order 0.46"], "charge_on_the_first_reactants_atoms_e": -0.14}]}], "rates": {"no_saddle": "The methods enter only by the reaction's free energy, so their agreement says nothing of the rate's error.", "°C": [100, 200, 300, 400], "log10_rate_constant_cm3_per_molecule_and_s": {"hard spheres": [-9.6, -9.5, -9.5, -9.5]}, "ωB97M-V_log10_chance_per_collision": [0.0, 0.0, 0.0, -0.1], "ωB97M-V_limited_at_300_°C_by": "the reactants' meeting, so this is only a ceiling, and the need to line up can make the real rate far lower"}, "doubts": ["Some of these results are doubtful; see the notes after them."], "notes_on_the_results": {"doubts": ["The pair has a bound form at -151 kJ/mol in ωB97M-V, far under both the free reactants and the products. Unless only a cap holds that, the molecule may stay on the site instead, or react in another way.", "In the product the new group has bent back and binds the metal again (Al–H 2.10 Å, order 0.17), which lowers its enthalpy and entropy. A surface may not allow that, unless it's by a neighbouring group of the site itself."]}, "run_times": ["search over shapes, conformers and spins, with the learned potential OrbMol-v2, 3 runs (12 to 20 atoms): 19 to 70 s each on 4 vCPUs (AMD EPYC).", "ωB97X-D3(BJ) relaxations and vibrations, and single points in four functionals, in PySCF (20 atoms): 726 s on 8 vCPUs (AMD EPYC).", "ωB97X-D3(BJ) relaxations and vibrations, and single points in four functionals, in PySCF, 2 runs (18 to 26 atoms): 841 to 4,273 s each on 16 vCPUs (AMD EPYC).", "search over shapes, conformers and spins, with the learned potential OrbMol-v2 (26 atoms): 172 s on 16 vCPUs (AMD EPYC).", "ωB97X-D3(BJ) relaxations and vibrations, and single points in four functionals, in PySCF (12 atoms): 201 s on 4 vCPUs (AMD EPYC).", "search for a reaction's path, with the learned potential OrbMol-v2 (38 atoms): 1,769 s on 16 vCPUs (AMD EPYC).", "ωB97X-D3(BJ) single points along a path, in PySCF (38 atoms): 1,571 s on 32 vCPUs (AMD EPYC).", "ωB97X-D3(BJ) relaxation of a complex, its vibrations, and single points in four functionals, in PySCF, 2 runs (38 atoms): 6,880 to 7,757 s each on 32 vCPUs (AMD EPYC)."]}